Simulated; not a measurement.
{"material": "R-3m KDyS₂(0001) on P-3m1 SrMg₂N₂(0001)", "family": "junctions of semiconductors and insulators", "design": {"substrate": "SrMg2N2", "film": "KDyS2", "fit": 1}, "method": "One abrupt interface between two stoichiometric slabs in vacuum, at 0 K, with the film strained to the substrate. Each crystal was relaxed beforehand in r²SCAN+rVV10 in VASP. The learned potential PET-MAD ranked its faces and endings, and with D3 chose the arrangement, and but for a ferromagnet set the film's thinning and inner displacements and each slab's far face, which DFT holds as they are. r²SCAN+rVV10 in our DFT code (PAW, 480 eV, dipole correction) relaxed up to 6 Å on each side of the interface, and the same atoms of each slab alone, for up to three pairs of endings. The values are those of the pair with the highest work of separation less what its two cuts cost in the potential. Band edges are those of the unstrained bulk crystals in HSE06, plus any spin–orbit shift from r²SCAN in VASP, lined up by the atoms' potentials in each slab's middle, and followed to the interface along any field there.", "check_against_measurements": {"summary": "The valence offsets were compared with published measurements on 103 pairs, whatever face was measured, and the conduction offsets on 40, many of them derived from measured gaps. They were 0.91 and 0.93 eV off (root mean square). Half of the valence offsets were within 0.38 eV, but 19 missed by over 1 eV, and the worst by 3.9 eV. Sorted afterwards, those with a face that is said to be made neutral by a partly filled plane, or with a warning of a field, did no better than predicting no change, and those with a gap of over 6 eV were about 1.2 eV off. The work and the dipole are unchecked. About a fifth of the library was added after this comparison: most of its magnets, ordered alloys and semimetals, every crystal of over 24 atoms, and those with Pr, Nd or a noble gas.", "properties": {"valence offset": {"bar": "missed, with a mean error in a change of 0.92 eV, against a bar of 0.35 and 1.76 for predicting no change", "least_change_taken_as_resolved": "0.95 eV"}, "conduction offset": {"bar": "missed, with a mean error in a change of 0.70 eV, against a bar of 0.35 and 1.42 for predicting no change", "least_change_taken_as_resolved": "0.95 eV"}}}, "known_limit": "Where our DFT code holds a lanthanide's 4f shell in the core, it uses pslibrary's PAW files with an added f projector. That projector was set by agreement with VASP, so a repeat in VASP isn't wholly independent.", "warnings": ["KDyS₂'s bare levels, and so the dipole, are those of its partly filled plane, and may be far from a real surface's.", "The 4f electrons of Dy are held in the core, as for a trivalent atom.", "Nothing tests whether the two crystals would react, or whether this interface could be grown. Other faces, endings or oxygen contents can give very different values."], "substrate": {"formula": "SrMg2N2", "space_group": "P-3m1", "lattice_lengths_A": [3.603, 3.603, 6.334], "face": "(0001)", "cells_in_the_ending": 1, "outer_planes_before_relaxing": "Mg, N at 0.6 Å, Sr at 2.3 Å", "hse06_gap_eV": 2.95, "spin_orbit_coupling_included": true, "bare_ionisation_energy_eV": 3.94, "bare_electron_affinity_eV": 1.0}, "film": {"formula": "KDyS2", "space_group": "R-3m", "lattice_lengths_A": [4.018, 4.018, 21.822], "face": "(0001)", "cells_in_the_ending": 2, "outer_planes_before_relaxing": "K, S₂ at 2.2 Å", "hse06_gap_eV": 3.16, "spin_orbit_coupling_included": true, "bare_ionisation_energy_eV": 2.74, "bare_electron_affinity_eV": -0.42}, "fit": "6 cells of KDyS₂(0001) on 8 of SrMg₂N₂(0001), with [1-100] along [11-20], in 89.9 Å² and 192 atoms; the film is strained by +3.5% and +3.5% in the plane and −2.4% along its normal", "values": {"valence_offset_eV": 0.45, "conduction_offset_eV": 0.66, "work_of_separation_J_per_m2": 0.18, "shortest_distance_across_A": 3.02, "interface_dipole_eV": -0.76, "alignment": "staggered (type II), with the lower conduction edge in SrMg₂N₂ and the higher valence edge in KDyS₂"}, "standard_errors": {}, "definitions": {"valence_offset_eV": "The film's valence edge less the substrate's.", "conduction_offset_eV": "The film's conduction edge less the substrate's.", "work_of_separation_J_per_m2": "The energy to part the interface into two relaxed slabs, with the film still strained.", "shortest_distance_across_A": "The shortest distance between an atom of the substrate and one of the film.", "interface_dipole_eV": "How far joining raises the film's levels against the substrate's, from where a common vacuum level puts them."}, "search": ["the learned potential PET-MAD, with D3's dispersion, relaxed 32 placings, and has a work of separation of 0.24 J/m² for this one", "SrMg₂N₂ ends, before relaxing and in one cell of its face, in Mg, N at 0.6 Å, Sr at 2.3 Å", "KDyS₂(0001) is made neutral by a partly filled outer plane, and ends, before relaxing and in 2 cells of its face, in K, S₂ at 2.2 Å", "the potential has no spin, and was given Y in place of Dy"], "other_endings": [], "bonding": "shortest distance across 3.02 Å (K–Mg, the film's atom first); contacts within 1.17 times their covalent radii and 0.7 Å of both atoms' shortest: K–Mg 6.7 per nm² at 3.02–3.58 Å", "structure": {"cell_A": [[7.205, 0.0, 0.0], [0.0, 12.48, 0.0], [0.0, 0.0, 53.76]], "symbols": "Mg N Sr N Mg Mg N Sr N Mg Mg N Sr N Mg Mg N Sr N Mg Mg N Sr N Mg Mg N Sr N Mg Mg N Sr N Mg Mg N Sr N Mg Mg N Sr N Mg Mg N Sr N Mg Mg N Sr N Mg Mg N Sr N Mg Mg N Sr N Mg Mg N Sr N Mg Mg N Sr N Mg Mg N Sr N Mg Mg N Sr N Mg Mg N Sr N Mg Mg N Sr N Mg Mg N Sr N Mg Mg N Sr N Mg Mg N Sr N Mg Mg N Sr N Mg Mg N Sr N Mg K S S Dy Dy S S K K S S Dy Dy S S K K S S Dy Dy S S K K S S Dy Dy S S K K S S Dy Dy S S K K S S Dy Dy S S K K S S Dy Dy S S K K S S Dy Dy S S K K S S Dy Dy S S K", "substrate_atoms": 120, "positions_from_the_learned_potential_A": [[1.8, 1.04, 6.61], [7.21, 2.08, 7.2], [0.01, 0.01, 8.97], [1.8, 1.04, 10.76], [-0.0, 2.08, 11.31], [1.8, 1.04, 12.96], [-0.0, 2.08, 13.52], [0.0, 0.0, 15.3], [1.8, 1.04, 17.08], [-0.0, 2.08, 17.64], [1.8, 1.04, 19.28], [0.0, 2.08, 19.84], [7.18, 0.01, 21.6], [1.8, 1.08, 23.46], [7.15, 2.08, 23.98], [5.4, 1.04, 6.61], [3.6, 2.08, 7.2], [3.61, 0.01, 8.97], [5.41, 1.04, 10.76], [3.6, 2.08, 11.31], [5.4, 1.04, 12.96], [3.6, 2.08, 13.52], [3.6, 0.0, 15.3], [5.4, 1.04, 17.08], [3.6, 2.08, 17.64], [5.4, 1.04, 19.28], [3.6, 2.08, 19.85], [3.62, 12.47, 21.6], [5.41, 1.03, 23.34], [3.67, 2.08, 23.87], [3.6, 4.16, 6.61], [1.8, 5.2, 7.2], [1.81, 3.13, 8.97], [3.6, 4.16, 10.76], [1.8, 5.2, 11.31], [3.6, 4.16, 12.96], [1.8, 5.2, 13.52], [1.8, 3.12, 15.3], [3.6, 4.16, 17.08], [1.8, 5.2, 17.64], [3.6, 4.17, 19.29], [1.8, 5.2, 19.86], [1.79, 3.09, 21.6], [3.6, 4.16, 23.41], [1.77, 5.13, 23.88], [1.8, 7.28, 6.61], [7.21, 8.32, 7.2], [0.01, 6.25, 8.97], [1.8, 7.28, 10.76], [-0.0, 8.32, 11.31], [1.8, 7.28, 12.96], [-0.0, 8.32, 13.52], [-0.0, 6.24, 15.3], [1.8, 7.28, 17.08], [-0.0, 8.32, 17.64], [1.8, 7.28, 19.3], [0.0, 8.32, 19.86], [7.19, 6.25, 21.63], [1.81, 7.26, 23.53], [7.18, 8.32, 24.05], [7.2, 4.16, 6.61], [5.4, 5.2, 7.2], [5.41, 3.13, 8.97], [0.0, 4.16, 10.76], [5.4, 5.2, 11.31], [7.21, 4.16, 12.96], [5.4, 5.2, 13.52], [5.4, 3.12, 15.3], [7.21, 4.16, 17.08], [5.4, 5.2, 17.64], [0.0, 4.17, 19.28], [5.41, 5.2, 19.85], [5.42, 3.15, 21.59], [7.18, 4.15, 23.37], [5.42, 5.19, 24.03], [5.4, 7.28, 6.61], [3.6, 8.32, 7.2], [3.61, 6.25, 8.97], [5.41, 7.28, 10.76], [3.6, 8.32, 11.31], [5.4, 7.28, 12.96], [3.6, 8.32, 13.52], [3.6, 6.24, 15.3], [5.4, 7.28, 17.08], [3.6, 8.32, 17.64], [5.4, 7.28, 19.29], [3.6, 8.32, 19.87], [3.62, 6.24, 21.64], [5.41, 7.28, 23.4], [3.65, 8.32, 23.99], [3.6, 10.4, 6.61], [1.8, 11.44, 7.2], [1.81, 9.37, 8.97], [3.6, 10.4, 10.76], [1.8, 11.44, 11.31], [3.6, 10.4, 12.96], [1.8, 11.44, 13.52], [1.8, 9.36, 15.3], [3.6, 10.4, 17.08], [1.8, 11.44, 17.64], [3.6, 10.39, 19.29], [1.8, 11.44, 19.86], [1.8, 9.34, 21.65], [3.59, 10.41, 23.48], [1.77, 11.5, 23.88], [7.2, 10.4, 6.61], [5.4, 11.44, 7.2], [5.41, 9.37, 8.97], [0.0, 10.4, 10.76], [5.4, 11.44, 11.31], [7.21, 10.4, 12.96], [5.4, 11.44, 13.52], [5.4, 9.36, 15.3], [7.21, 10.4, 17.08], [5.4, 11.44, 17.64], [0.0, 10.4, 19.29], [5.4, 11.44, 19.85], [5.42, 9.37, 21.64], [0.0, 10.4, 23.39], [5.42, 11.46, 24.04], [2.36, 2.1, 47.15], [4.71, 2.11, 45.3], [1.15, 4.19, 45.36], [7.1, 2.1, 43.94], [3.55, 4.18, 43.87], [2.3, 2.11, 42.47], [5.95, 4.19, 42.47], [1.13, 4.19, 40.36], [4.73, 2.11, 40.36], [3.53, 4.19, 38.24], [7.13, 2.11, 38.24], [5.93, 4.19, 36.81], [2.33, 2.11, 36.81], [1.13, 4.19, 35.39], [4.73, 2.11, 35.39], [7.13, 2.11, 33.26], [3.53, 4.19, 33.26], [2.33, 2.11, 31.17], [5.92, 4.18, 31.18], [4.75, 2.11, 29.7], [1.1, 4.19, 29.75], [7.13, 2.1, 28.32], [3.52, 4.19, 28.31], [2.27, 2.09, 26.56], [2.36, 6.26, 47.15], [4.71, 6.27, 45.3], [1.15, 8.35, 45.36], [7.1, 6.26, 43.94], [3.55, 8.35, 43.87], [2.3, 6.27, 42.47], [5.95, 8.35, 42.47], [1.13, 8.35, 40.36], [4.73, 6.27, 40.36], [3.53, 8.35, 38.24], [7.13, 6.27, 38.24], [5.93, 8.35, 36.81], [2.33, 6.27, 36.81], [1.13, 8.35, 35.39], [4.73, 6.27, 35.39], [7.13, 6.27, 33.26], [3.53, 8.35, 33.26], [2.34, 6.27, 31.17], [5.92, 8.34, 31.19], [4.76, 6.26, 29.71], [1.09, 8.34, 29.76], [7.13, 6.27, 28.31], [3.54, 8.35, 28.32], [2.33, 6.32, 26.57], [2.36, 10.42, 47.15], [4.71, 10.43, 45.3], [1.15, 0.03, 45.36], [7.1, 10.42, 43.94], [3.55, 0.02, 43.87], [2.3, 10.43, 42.47], [5.95, 0.03, 42.47], [1.13, 0.03, 40.36], [4.73, 10.43, 40.36], [3.53, 0.03, 38.24], [7.13, 10.43, 38.24], [5.93, 0.03, 36.81], [2.33, 10.43, 36.81], [1.13, 0.03, 35.39], [4.73, 10.43, 35.39], [7.13, 10.43, 33.26], [3.53, 0.03, 33.26], [2.34, 10.42, 31.18], [5.92, 0.03, 31.18], [4.77, 10.43, 29.71], [1.1, 0.02, 29.76], [7.13, 10.42, 28.32], [3.53, 0.02, 28.31], [2.35, 10.38, 26.58]], "relaxed_positions_A": [[1.8, 1.04, 6.61], [7.21, 2.08, 7.2], [0.01, 0.01, 8.97], [1.8, 1.04, 10.76], [0.0, 2.08, 11.31], [1.8, 1.04, 12.96], [0.0, 2.08, 13.52], [0.0, 0.0, 15.3], [1.8, 1.04, 17.08], [0.0, 2.08, 17.64], [1.8, 1.03, 19.29], [0.0, 2.08, 19.85], [7.18, 0.01, 21.61], [1.81, 1.08, 23.43], [7.15, 2.09, 23.98], [5.4, 1.04, 6.61], [3.6, 2.08, 7.2], [3.61, 0.01, 8.97], [5.41, 1.04, 10.76], [3.6, 2.08, 11.31], [5.4, 1.04, 12.96], [3.6, 2.08, 13.52], [3.6, 0.0, 15.3], [5.4, 1.04, 17.08], [3.6, 2.08, 17.64], [5.4, 1.04, 19.29], [3.6, 2.08, 19.86], [3.62, 12.47, 21.61], [5.41, 1.03, 23.32], [3.67, 2.08, 23.89], [3.6, 4.16, 6.61], [1.8, 5.2, 7.2], [1.81, 3.13, 8.97], [3.6, 4.16, 10.76], [1.8, 5.2, 11.31], [3.6, 4.16, 12.96], [1.8, 5.2, 13.52], [1.8, 3.12, 15.3], [3.6, 4.16, 17.08], [1.8, 5.2, 17.64], [3.6, 4.16, 19.3], [1.8, 5.2, 19.87], [1.79, 3.09, 21.61], [3.6, 4.16, 23.38], [1.77, 5.14, 23.89], [1.8, 7.28, 6.61], [7.21, 8.32, 7.2], [0.01, 6.25, 8.97], [1.8, 7.28, 10.76], [0.0, 8.32, 11.31], [1.8, 7.28, 12.96], [0.0, 8.32, 13.52], [0.0, 6.24, 15.3], [1.8, 7.28, 17.08], [0.0, 8.32, 17.64], [1.8, 7.28, 19.3], [0.0, 8.32, 19.87], [7.19, 6.25, 21.64], [1.81, 7.27, 23.49], [7.18, 8.32, 24.04], [7.2, 4.16, 6.61], [5.4, 5.2, 7.2], [5.41, 3.13, 8.97], [0.0, 4.16, 10.76], [5.4, 5.2, 11.31], [7.21, 4.16, 12.96], [5.4, 5.2, 13.52], [5.4, 3.12, 15.3], [7.21, 4.16, 17.08], [5.4, 5.2, 17.64], [0.0, 4.17, 19.29], [5.4, 5.2, 19.86], [5.42, 3.14, 21.6], [7.19, 4.15, 23.35], [5.42, 5.2, 24.03], [5.4, 7.28, 6.61], [3.6, 8.32, 7.2], [3.61, 6.25, 8.97], [5.41, 7.28, 10.76], [3.6, 8.32, 11.31], [5.4, 7.28, 12.96], [3.6, 8.32, 13.52], [3.6, 6.24, 15.3], [5.4, 7.28, 17.08], [3.6, 8.32, 17.64], [5.4, 7.28, 19.3], [3.6, 8.32, 19.87], [3.62, 6.24, 21.65], [5.41, 7.28, 23.37], [3.65, 8.32, 23.99], [3.6, 10.4, 6.61], [1.8, 11.44, 7.2], [1.81, 9.37, 8.97], [3.6, 10.4, 10.76], [1.8, 11.44, 11.31], [3.6, 10.4, 12.96], [1.8, 11.44, 13.52], [1.8, 9.36, 15.3], [3.6, 10.4, 17.08], [1.8, 11.44, 17.64], [3.6, 10.39, 19.3], [1.8, 11.44, 19.87], [1.8, 9.34, 21.67], [3.59, 10.41, 23.45], [1.77, 11.5, 23.89], [7.2, 10.4, 6.61], [5.4, 11.44, 7.2], [5.41, 9.37, 8.97], [0.0, 10.4, 10.76], [5.4, 11.44, 11.31], [7.21, 10.4, 12.96], [5.4, 11.44, 13.52], [5.4, 9.36, 15.3], [7.21, 10.4, 17.08], [5.4, 11.44, 17.64], [0.0, 10.4, 19.3], [5.4, 11.44, 19.86], [5.41, 9.37, 21.66], [0.0, 10.41, 23.38], [5.42, 11.46, 24.04], [2.36, 2.1, 47.2], [4.71, 2.1, 45.36], [1.15, 4.18, 45.41], [7.1, 2.1, 43.99], [3.55, 4.18, 43.92], [2.3, 2.1, 42.52], [5.95, 4.18, 42.52], [1.13, 4.18, 40.42], [4.73, 2.1, 40.42], [3.53, 4.18, 38.3], [7.13, 2.1, 38.3], [5.93, 4.18, 36.87], [2.33, 2.1, 36.87], [1.13, 4.18, 35.44], [4.73, 2.1, 35.44], [7.13, 2.1, 33.32], [3.53, 4.18, 33.32], [2.33, 2.1, 31.2], [5.92, 4.18, 31.21], [4.75, 2.1, 29.75], [1.1, 4.19, 29.8], [7.12, 2.1, 28.36], [3.52, 4.18, 28.35], [2.26, 2.1, 26.62], [2.36, 6.26, 47.2], [4.71, 6.26, 45.36], [1.15, 8.34, 45.41], [7.1, 6.26, 43.99], [3.55, 8.34, 43.92], [2.3, 6.26, 42.52], [5.95, 8.34, 42.52], [1.13, 8.34, 40.42], [4.73, 6.26, 40.42], [3.53, 8.34, 38.3], [7.13, 6.26, 38.3], [5.93, 8.34, 36.87], [2.33, 6.26, 36.87], [1.13, 8.34, 35.44], [4.73, 6.26, 35.44], [7.13, 6.26, 33.32], [3.53, 8.34, 33.32], [2.34, 6.26, 31.2], [5.92, 8.34, 31.21], [4.77, 6.25, 29.76], [1.09, 8.34, 29.81], [7.13, 6.27, 28.36], [3.55, 8.34, 28.37], [2.34, 6.31, 26.63], [2.36, 10.42, 47.2], [4.71, 10.42, 45.36], [1.15, 0.02, 45.41], [7.1, 10.42, 43.99], [3.55, 0.02, 43.92], [2.3, 10.42, 42.52], [5.95, 0.02, 42.52], [1.13, 0.02, 40.42], [4.73, 10.42, 40.42], [3.53, 0.02, 38.3], [7.13, 10.42, 38.3], [5.93, 0.02, 36.87], [2.33, 10.42, 36.87], [1.13, 0.02, 35.44], [4.73, 10.42, 35.44], [7.13, 10.42, 33.32], [3.53, 0.02, 33.32], [2.34, 10.42, 31.2], [5.92, 0.03, 31.21], [4.77, 10.43, 29.76], [1.09, 0.02, 29.79], [7.14, 10.42, 28.36], [3.53, 0.02, 28.35], [2.36, 10.37, 26.63]], "largest_force_eV_per_A": 0.038}, "notes_on_the_results": {"warnings": ["In the slab of KDyS₂, the elements' potentials have shifted from the bulk's by amounts that differ by 0.37 eV, and their mean places its edges."]}, "run_times": ["structure search with the learned potential PET-MAD and D3 (192 atoms): 191 s on 16 vCPUs (AMD EPYC).", "r²SCAN+rVV10 potentials and edges of a bulk crystal in our DFT code, 2 runs (4 to 5 atoms): 6 to 7 s each on 16 vCPUs (AMD EPYC).", "HSE06 band edges of a bulk crystal in our DFT code (5 atoms): 9 s on 16 vCPUs (Intel Xeon).", "HSE06 band edges of a bulk crystal in our DFT code (4 atoms): 57 s on 16 vCPUs (AMD EPYC).", "r²SCAN+rVV10 relaxation of a slab in our DFT code, 3 runs (72 to 192 atoms): 76 to 384 s each on 16 vCPUs (AMD EPYC, Intel Xeon).", "r²SCAN+rVV10 single point of a slab in our DFT code, 3 runs (72 to 192 atoms): 42 to 263 s each on 16 vCPUs (AMD EPYC)."]}